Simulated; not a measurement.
{"reaction": "IrF6 + HBr → IrBrF5 + HF", "what": "Protolysis in the gas: the Br of HBr takes the place of F on Ir, and that leaves with its H.", "about": "One reaction of two uncharged molecules in the gas. The first is a precursor for atomic layer or chemical vapour deposition, a fragment of one or the product of its earlier exchanges, and the other a co-reactant, etchant, by-product or radical that it may meet. Such reactions run where doses overlap, and are only analogues of those on a surface. The reaction was listed by rule, so the same pair may react faster in another way, and its molecules may never have been made. Each is taken as a monomer, though some, such as BH3 and many of Al's, dimerise. Formulas show which atoms are joined, and no multiple bonds.", "method": {"program": "PySCF 2.15.1, in Gaussian basis sets with density fitting. Elements beyond Kr have scalar-relativistic core potentials, and lighter ones no relativity.", "search": "The learned potential OrbMol-v2 searched each molecule's shapes, conformers and spins. It sought the path from random guesses with the bonds half made, and by drawing the free molecules together, and followed each saddle down on both sides. Isomers of one complex are taken to interconvert freely.", "structures": "The lowest few forms of each molecule and the lowest path's saddles were relaxed in ωB97X-D3(BJ), in def2-TZVP with def2-SVP on C and H. So were that path's intermediates, and the reactants' complex and the deepest one where the potential binds them by over 34 kJ/mol, in one whole spin. That functional also gave the harmonic vibrations (by finite differences), the dipoles, the Mayer bond orders and the Hirshfeld charges, whose free atoms are spherical, spin-restricted Hartree–Fock ones.", "energies": "Single points on those structures in def2-TZVPD, with no counterpoise correction. ωB97M-V is the main method, and each molecule has the spin that is lowest in it. Open shells are unrestricted, and so is a singlet saddle, pair's complex or molecule with a partly filled d shell, where ωB97X-D3(BJ) finds that lower. Those states were tested for stability only in that functional, from which the others start. The d⁰ molecules of Cr, Ru and Os were tested too, unless a doubt says otherwise, but are taken as open shells only where all four functionals prefer that by 8 kJ/mol or more, since exact exchange favours it. Other singlet molecules are restricted and untested. r²SCAN has no exact exchange, and usually puts barriers too low. Spin–orbit coupling is left out, but for the levels of free O, OH and halogen atoms, which are from separate first-order PBE0 runs in our DFT code.", "CCSD(T)": "On restricted Hartree–Fock orbitals with a frozen core, in def2-TZVPP, plus MP2's change on going to def2-QZVPP. It isn't extrapolated to a complete basis. Transition metals' outer s and p shells, and the d shells of Ga to Br and In to I, are correlated in these valence bases with no counterpoise correction, which overbinds their saddles and complexes (by up to 26 kJ/mol, or 39%, in a few tests in MP2).", "thermal_terms": "Ideal gases at 1 bar, of rigid rotors with unscaled harmonic vibrations, each in one conformer. The entropy of modes under about 100 cm⁻¹ is damped by Grimme's formula. All the methods share these terms."}, "known_errors": ["Against measurements on small molecules, ωB97M-V missed three of our five marks. Its reaction enthalpies are off by 7 kJ/mol on average (8%) in 27 cases with no transition metal, which passed, and by 20 (24%) in 14 with one, which missed. Its 16 rates of abstraction are off threefold on average, which passed. Its 12 other rates are off twentyfold, and their changes between like cases by 106%, which missed. The worst are its only two of transition metals: Ti(NMe2)4 with NH3 is ten million times too slow, for no known reason, and Fe(CO)4 with H2, which changes spin, 20,000 times too fast. Its 20 activation energies are off by 7 kJ/mol (42%), which missed. In that order CCSD(T), which lacks that Ti case, is off by 6%, 16%, elevenfold, eightfold and 21%. Four more cases have no calculated rate. Nearly all the rates are of silanes and germanes, and none is of Mo, W, Ru, Rh or Ir, nor of an exchange between centres, a silylation, an addition to an oxo or a transfer of O.", "In 47 random cases with a rate, most of them small, a separate search from other random starts gave one over ten times higher in 1 (2%), by 300,000 times, and over ten times lower in 2.", "DFT refines only the potential's lowest saddle for a stage, unless that fails. "], "molecules": {"IrF6": {"spin": "quartet", "reacting_bonds": ["Ir–F 1.83 Å, order 0.96"], "charges_e": ["Ir +0.87"], "dipole_D": 0.0, "symmetry_number": 24}, "HBr": {"spin": "singlet", "reacting_bonds": ["H–Br 1.42 Å, order 0.99"], "dipole_D": 0.95, "symmetry_number": 1}, "IrBrF5": {"spin": "quartet", "other_spins_over_it_kJ_mol": {"doublet, as one determinant that mixes spins (⟨S²⟩ is 1.76 in ωB97M-V), so the pure spin's gap can be far from this": {"ωB97M-V": 39.3, "PW6B95-D3(BJ)": 39.1, "PBE0-D3(BJ)": 42.3, "r²SCAN-D4": 44.7}}, "reacting_bonds": ["Ir–Br 2.33 Å, order 1.22"], "charges_e": ["Ir +0.75"], "dipole_D": 2.92, "symmetry_number": 4}, "HF": {"spin": "singlet", "reacting_bonds": ["H–F 0.93 Å, order 0.97"], "dipole_D": 1.9, "symmetry_number": 1}}, "reaction_enthalpy_at_298_K_kJ_mol": {"ωB97M-V": -42.9, "PW6B95-D3(BJ)": -59.8, "PBE0-D3(BJ)": -57.4, "r²SCAN-D4": -47.4, "CCSD(T)": -59.8, "range": "16.9 kJ/mol, 32% of their mean size", "signs": "agree"}, "of_which_zero_point_kJ_mol": 3.1, "reaction_entropy_at_298_K_J_mol_K": 14.6, "ωB97M-V_reaction_free_energy_at_1_bar_kJ_mol": {"100 °C": -48.3, "200 °C": -49.8, "300 °C": -51.2, "400 °C": -52.7}, "paths": [{"whole_spin": "quartet", "tries": 192, "path": "The lowest found, which DFT didn't confirm whole, so it has no rate. A lower one may exist.", "stages": [{"no_saddle_in_DFT": "The potential has one between the reactants' complex and an intermediate. DFT converged no saddle from it.", "electronic_energy_of_the_potentials_saddle_over_the_free_reactants_kJ_mol": {"ωB97M-V": 76.1, "PW6B95-D3(BJ)": 75.7, "PBE0-D3(BJ)": 88.2, "r²SCAN-D4": 83.6, "range": "12.5 kJ/mol, 15% of their mean size", "signs": "agree"}}, {"saddle_between": "an intermediate that of the reacting bonds has only the old Ir–F and the new H–F and the products' complex, by descents in DFT", "imaginary_mode_cm-1": "128i", "enthalpy_over_the_free_reactants_at_298_K_kJ_mol": {"ωB97M-V": 35.4, "PW6B95-D3(BJ)": 56.8, "PBE0-D3(BJ)": 74.5, "r²SCAN-D4": 114.8, "CCSD(T)": 58.3, "range": "79.4 kJ/mol, 117% of their mean size", "signs": "agree"}, "of_which_zero_point_kJ_mol": 8.0, "entropy_at_298_K_J_mol_K": -101.2, "parting": ["Ir–F 2.53 Å, order 0.18", "H–Br 3.84 Å, order 0.00"], "forming": ["Ir–Br 3.13 Å, order 0.21", "H–F 0.95 Å, order 0.88"], "charge_on_the_first_reactants_atoms_e": -0.26, "spin_on_them": 2.07, "structure_Å": "Ir 0.00 0.00 0.00; F -1.26 1.28 -0.59; F -0.40 0.53 1.71; F -1.27 -1.31 -0.05; F 1.26 -1.27 0.70; F 1.24 -1.41 -1.70; F 1.36 1.20 -0.22; Br -0.67 0.48 -3.02; H 1.63 -1.77 -0.91"}], "lowest_complexes_found": [{"what": "an intermediate that of the reacting bonds has only the old Ir–F and the new H–F", "enthalpy_over_the_free_reactants_at_298_K_kJ_mol": {"ωB97M-V": -23.1, "PW6B95-D3(BJ)": -1.3, "PBE0-D3(BJ)": 8.8, "r²SCAN-D4": 41.9, "range": "65.0 kJ/mol, 346% of their mean size", "signs": "differ"}, "entropy_at_298_K_J_mol_K": -101.2, "parting": ["Ir–F 2.10 Å, order 0.36", "H–Br 1.99 Å, order 0.27"], "forming": ["Ir–Br 3.78 Å, order 0.00", "H–F 1.00 Å, order 0.74"], "other_bonds_between_the_two": ["F–Br 2.56 Å, order 0.14"], "charge_on_the_first_reactants_atoms_e": -0.27, "spin_on_them": 2.11}]}], "doubts": ["An open 5d shell has strong spin–orbit coupling, which is left out, and can move these energies by tens of kJ/mol."], "run_times": ["search over shapes, conformers and spins, with the learned potential OrbMol-v2, 4 runs (2 to 7 atoms): 12 to 30 s each on 4 vCPUs (AMD EPYC, Intel Xeon).", "ωB97X-D3(BJ) relaxations and vibrations, and single points in four functionals, in PySCF, 2 runs (7 atoms): 3,245 to 9,870 s each on 16 vCPUs (AMD EPYC).", "ωB97X-D3(BJ) relaxations and vibrations, and single points in four functionals, in PySCF, 2 runs (2 atoms): 10 s each on 4 vCPUs (AMD EPYC).", "search for a reaction's path, with the learned potential OrbMol-v2, 2 runs (9 atoms): 206 to 236 s each on 16 vCPUs (AMD EPYC, Intel Xeon).", "ωB97X-D3(BJ) saddle search and vibrations, and single points in four functionals, in PySCF, 2 runs (9 atoms): 5,159 to 8,276 s each on 8 vCPUs (AMD EPYC, Intel Xeon).", "ωB97X-D3(BJ) relaxation of a complex, its vibrations, and single points in four functionals, in PySCF (9 atoms): 3,504 s on 8 vCPUs (AMD EPYC).", "CCSD(T) in a triple-zeta basis, and MP2 in that and a quadruple-zeta one, in PySCF, 2 runs (7 to 9 atoms): 5,132 to 18,332 s each on 32 vCPUs (AMD EPYC).", "CCSD(T) in a triple-zeta basis, and MP2 in that and a quadruple-zeta one, in PySCF (7 atoms): 3,029 s on 16 vCPUs (AMD EPYC).", "CCSD(T) in a triple-zeta basis, and MP2 in that and a quadruple-zeta one, in PySCF, 2 runs (2 atoms): 4 to 6 s each on 4 vCPUs (AMD EPYC)."]}